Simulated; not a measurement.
{"film": "amorphous In–Ga–Zn oxide (In:Ga:Zn = 2:3:1)", "defect": "an oxygen vacancy", "series": "Oxygen vacancies in amorphous In–Ga–Zn oxide (In:Ga:Zn = 2:3:1), from site to site", "method": "Plane-wave PAW DFT in our DFT code, at the one k-point (¼, ¼, ¼) and at the film's own fixed lattice. r²SCAN found the structures, with the middle of a smooth cutoff at 330 eV in the searches and then at 540 eV. HSE06, DD-PBE0 and HISS are single points at those structures, at 510 eV. DD-PBE0 has 1/ε∞ = 0.282 of exact exchange, by the film's calculated ε∞, and HISS is a double range-separated hybrid. An even number of electrons was relaxed without spin, and then tested for a lower magnetic state in r²SCAN, but in the hybrids only at saddles with a narrow gap. \"HSE06, relaxed\" is no single point, but has each structure converged again in HSE06. At each charge DFT relaxed starting structures about the site, and for a full shell that stayed there a learned potential proposed more. The lowest form at the site was taken, which needn't be the lowest in the cell. Where hops were searched, it then settled, step by step, into any lower minimum that it reaches with its electrons kept, either over less than 0.2 eV or, if that minimum is no hop away, by a way no higher than its lowest hop. Values are for the settled form unless they say otherwise. A vacancy lies at that O site of the perfect film which is left over when all O are matched to those by the least movement, so it can move while trapped electrons stay on some of the same metals. An ionised one often settles at another site, and its main level then includes that move. Annealing, which wasn't done, would let an ionised one find lower sites and the glass close up further about it, and so raise its levels. A hop moves an O or H by over 1.5 Å to another site, or changes what an H is bonded to. It keeps any trapped electrons at every minimum and saddle on its way, and in r²SCAN has a barrier back of at least 0.15 eV. Its barrier is r²SCAN's highest saddle over the start, with no zero-point energy or correction for images. Where it has several, those within 0.1 eV of that one were tested too, and some lower ones, as where its prefactor is large. Its rate adds the waiting time over any of them that lengthens the wait by a quarter or more in some method. An untested one may still be the slowest. A rate is along that one way, and counts no time in any minimum but the start. A hop's end may fall further. A single hop may be undone, so these aren't the activation energies of diffusion. Climbing-image nudged elastic bands (NEBs) ran towards the likeliest neighbouring minima. A saddle was sought at each hump, and any that converged was relaxed down both sides, until saddles, or NEBs with no hump, joined the two ends, or a few rounds had run. The lowest hops found are given, with each sort of end in turn. Rates are from harmonic transition-state theory with quantum modes and no thermal expansion, times Skodje and Truhlar's tunnelling factor for a parabolic barrier. A prefactor is one saddle's rate divided by exp(−barrier/kT), so it includes the zero-point energy, which the barrier leaves out. Every method's rate has r²SCAN's prefactor, in which any other mode within 15 cm⁻¹ of zero counts as 15. The modes are the whole cell's, at the lower cutoff. Structures and charges are r²SCAN's. In, Ga and Zn count as bonded to O within 2.65, 2.35 and 2.5 Å, and to H within 2.45, 2.2 and 2.25. A bond to O is broken or made if it passes that by 0.15 Å on both sides. Coordinates are in Å from the O, the vacant site, the H or the middle of two H.", "film's_making": "The film is modelled by 8 cubic, periodic and stoichiometric cells of 174 atoms, with no surface and no hydrogen of their own. A learned potential cooled each from a melt, at 10 K/ps from 1,900 to 700 K, at no pressure. r²SCAN relaxed the cells to zero pressure, though a cube keeps a shear stress of about 1 GPa, and aged them: it put a vacancy (neutral, and +2) or a proton at each O, or a hydride beside each metal atom, relaxed, undid that and relaxed again, and kept any form that was over 0.04 eV lower with no O–O or metal–metal bond. A wider search can still find lower ones. A sputtered or ALD film isn't made so, and its structure may differ.", "known_errors": "At 34 sites r²SCAN's search was repeated with twice the effort and another seed. Of their 50 lowest barriers, 37 stayed within 0.05 eV. The rest moved by a median of 24%, and three several-fold, mostly as the defect began in another form. At the full cutoff and with opposite finite differences, 12 hops' r²SCAN prefactors moved by 0.08 of a decade (root mean square; 20%), but the harmonic approximation itself wasn't tested. Converged again in cells eight times as large, in r²SCAN at the lower cutoff, 61 barriers moved by 0.10 eV (root mean square; 12% of their mean), and most where the defect rearranges the film widely. Nine more had saddles whose filled level lay over r²SCAN's conduction edge or within 0.3 eV of it, and at least four of those ionised. Even with their electrons kept at the defect, the nine fell by 25% on average (17% in HSE06 at those structures), and two by over 75%. At the same structures, 31 r²SCAN barriers differed in VASP by 0.05 eV (root mean square; 6%). Against the RPA at the same structures, 36 barriers of defects with H were on average 12% lower in r²SCAN, and 7 to 8% in HSE06 and DD-PBE0, while HISS's scattered by 12%. For 24 of bare vacancies, the root mean square difference was 5% in HSE06 and DD-PBE0, 10% in r²SCAN and 14% in HISS. ", "lab_check": "We found no measured barrier or rate that is known to be this defect's, so these values are unchecked. Models of films' anneals and transistors' drift that were built on like calculations have missed their tests against measurements.", "cell": {"atoms": "In24 Ga36 Zn12 O102", "side_Å": 12.98, "film's_density_g/cm³": 5.81}, "site": "cell 7, site 98 (Ga2Zn), an O that was chosen at random, apart from its cell's others, but its defect then led to a lower form of the cell, in which it needn't be a typical one", "charges": [{"charge": "+2", "start": {"vacant_O_site_in_the_perfect_film": {"its_metals_(and_how_many_O_each_has)": "Ga at 1.87 Å (4 O), Ga at 1.92 Å (5 O), Zn at 1.98 Å (4 O)", "Bader_charge_e": -1.32, "electron's_potential_energy_over_the_mean_at_O_eV": -0.42}}, "search": "12 relaxations at neighbouring places, 26 NEBs and 32 saddles", "hops": [{"hop": "the vacancy moves", "saddles_on_the_way": 2, "at_the_highest": "a rearrangement on the way", "film's_change": {"furthest_move": "O by 1.91 Å", "move_over_0.5_Å": "5 O, 3 Ga, 2 In and 1 Zn", "bonds_broken": "3 In–O, 3 Ga–O and 2 Zn–O", "bonds_made": "4 In–O, 3 Ga–O and 3 Zn–O"}, "saddle": {"its_unstable_mode_moves_most": "Ga", "moving_O's_metals": "Ga at 1.83 Å (4 O), Zn at 1.93 Å (4 O)", "atoms_within_3.5_Å_of_the_moving_O_xyz": "O 0.00 0.00 0.00; Ga 1.13 0.27 -1.42; Zn -0.03 1.46 1.27; Ga -2.54 0.56 -0.20; O -1.90 1.93 0.76; O 0.57 1.97 -2.08; O 1.71 -1.38 -2.05; O 0.23 -0.56 3.05; In -1.68 -2.75 -0.36; O -2.99 -1.19 -0.67; O -2.47 1.01 -2.03; O -2.73 -0.39 2.03; O 2.88 1.15 -1.48; In 0.98 -2.31 2.41; O 0.54 3.42 0.52", "imaginary_wavenumber_cm⁻¹": 100}, "end": {"metals_about_the_emptied_site": "InGa2"}, "end_over_the_start_eV": {"r²SCAN": 0.12, "HSE06": 0.07, "DD-PBE0": 0.07, "HISS": 0.07, "HSE06, relaxed": 0.07}, "barrier_eV": {"r²SCAN": 0.67, "HSE06": 0.65, "DD-PBE0": 0.66, "HISS": 0.7, "HSE06, relaxed": 0.66}, "barrier's_range_across_methods": {"eV": 0.04, "percent_of_their_mean": 7}, "zero-point_change_eV": -0.01, "rates": {"100 °C": {"prefactor_THz": 12.0, "log10_of_the_rate_per_second": {"r²SCAN": 4.1, "HSE06": 4.2, "DD-PBE0": 4.1, "HISS": 3.6, "HSE06, relaxed": 4.2}, "range_in_decades": 0.6}, "250 °C": {"prefactor_THz": 13.0, "log10_of_the_rate_per_second": {"r²SCAN": 6.7, "HSE06": 6.8, "DD-PBE0": 6.7, "HISS": 6.4, "HSE06, relaxed": 6.8}, "range_in_decades": 0.4}, "400 °C": {"prefactor_THz": 14.0, "log10_of_the_rate_per_second": {"r²SCAN": 8.2, "HSE06": 8.2, "DD-PBE0": 8.2, "HISS": 7.9, "HSE06, relaxed": 8.2}, "range_in_decades": 0.3}}}, {"hop": "the vacancy moves", "saddles_on_the_way": 2, "film's_change": {"furthest_move": "O by 2.43 Å", "move_over_0.5_Å": "2 O, 1 Zn and 1 Ga", "bonds_broken": "1 In–O, 1 Ga–O and 2 Zn–O", "bonds_made": "1 Ga–O and 2 Zn–O"}, "saddle": {"its_unstable_mode_moves_most": "O", "moving_O's_metals": "Zn at 1.88 Å (4 O), In at 2.04 Å (5 O)", "atoms_within_3.5_Å_of_the_moving_O_xyz": "O 0.00 0.00 0.00; Zn -1.50 -0.90 0.69; In 0.24 0.67 -1.91; O 2.21 -0.04 1.71; O -1.64 0.34 2.26; O 1.87 1.92 -1.03; Ga 2.01 -1.76 1.07; Ga 2.67 1.29 0.51; In -1.14 2.24 1.71; O -1.39 -0.50 -2.76; O 1.28 -0.85 -2.91; O -3.31 -0.33 -0.15", "imaginary_wavenumber_cm⁻¹": 137}, "end": {"metals_about_the_emptied_site": "In2Zn2"}, "end_over_the_start_eV": {"r²SCAN": -0.41, "HSE06": -0.5, "DD-PBE0": -0.51, "HISS": -0.61, "HSE06, relaxed": -0.5}, "barrier_eV": {"r²SCAN": 0.67, "HSE06": 0.63, "DD-PBE0": 0.64, "HISS": 0.64, "HSE06, relaxed": 0.63}, "barrier's_range_across_methods": {"eV": 0.04, "percent_of_their_mean": 6}, "zero-point_change_eV": 0.01, "rates": {"100 °C": {"prefactor_THz": 3.4, "log10_of_the_rate_per_second": {"r²SCAN": 3.5, "HSE06": 4.0, "DD-PBE0": 4.0, "HISS": 3.8, "HSE06, relaxed": 4.0}, "range_in_decades": 0.5}, "250 °C": {"prefactor_THz": 3.8, "log10_of_the_rate_per_second": {"r²SCAN": 6.1, "HSE06": 6.5, "DD-PBE0": 6.5, "HISS": 6.4, "HSE06, relaxed": 6.5}, "range_in_decades": 0.3}, "400 °C": {"prefactor_THz": 4.0, "log10_of_the_rate_per_second": {"r²SCAN": 7.6, "HSE06": 7.9, "DD-PBE0": 7.8, "HISS": 7.8, "HSE06, relaxed": 7.9}, "range_in_decades": 0.3}}}, {"hop": "the vacancy moves", "saddles_on_the_way": 1, "film's_change": {"furthest_move": "O by 1.57 Å", "move_over_0.5_Å": "1 O, 1 Ga and 1 In", "bonds_broken": "1 In–O and 1 Ga–O", "bonds_made": "1 In–O and 1 Ga–O"}, "saddle": {"its_unstable_mode_moves_most": "O", "moving_O's_metals": "Zn at 1.87 Å (4 O), In at 2.00 Å (5 O)", "atoms_within_3.5_Å_of_the_moving_O_xyz": "O 0.00 0.00 0.00; Zn 1.73 -0.70 -0.02; In -0.96 1.75 0.08; O -2.54 0.36 -0.77; Ga -2.46 -1.49 -0.65; O 2.77 0.65 -0.99; O -1.09 -2.73 -0.73; O 2.09 -1.43 1.71; O 0.71 2.86 1.09; In 1.62 1.32 -2.58; O 1.93 -2.31 -1.46; Ga 0.15 -2.65 -2.13; Ga 1.06 -1.02 3.12", "imaginary_wavenumber_cm⁻¹": 108}, "end": {"metals_about_the_emptied_site": "InGa2Zn"}, "end_over_the_start_eV": {"r²SCAN": -0.08, "HSE06": -0.04, "DD-PBE0": -0.02, "HISS": -0.01, "HSE06, relaxed": -0.05}, "barrier_eV": {"r²SCAN": 0.75, "HSE06": 0.77, "DD-PBE0": 0.78, "HISS": 0.81, "HSE06, relaxed": 0.77}, "barrier's_range_across_methods": {"eV": 0.06, "percent_of_their_mean": 8}, "zero-point_change_eV": -0.02, "rates": {"100 °C": {"prefactor_THz": 24.0, "log10_of_the_rate_per_second": {"r²SCAN": 3.3, "HSE06": 2.9, "DD-PBE0": 2.8, "HISS": 2.5, "HSE06, relaxed": 2.9}, "range_in_decades": 0.8}, "250 °C": {"prefactor_THz": 24.0, "log10_of_the_rate_per_second": {"r²SCAN": 6.2, "HSE06": 5.9, "DD-PBE0": 5.8, "HISS": 5.6, "HSE06, relaxed": 5.9}, "range_in_decades": 0.6}, "400 °C": {"prefactor_THz": 23.0, "log10_of_the_rate_per_second": {"r²SCAN": 7.8, "HSE06": 7.6, "DD-PBE0": 7.5, "HISS": 7.3, "HSE06, relaxed": 7.6}, "range_in_decades": 0.5}}}]}, {"charge": "0", "start": {"vacant_O_site_in_the_perfect_film": {"its_metals_(and_how_many_O_each_has)": "Ga at 1.87 Å (4 O), Ga at 1.92 Å (5 O), Zn at 1.98 Å (4 O)", "Bader_charge_e": -1.32, "electron's_potential_energy_over_the_mean_at_O_eV": -0.42}, "trapped_electrons": {"of_the_highest_filled_level": "Ga with 3 O has 26% (and gains 0.79 e), Zn with 3 O has 18% (and gains 0.36 e)", "closest_of_those_metals": "Ga–Zn at 2.62 Å, against 3.27 in the perfect film"}}, "search": "13 relaxations at neighbouring places, 20 NEBs and 22 saddles", "ionising": "It can give electrons to the conduction band. In r²SCAN the lowest such way found has its top 0.47 eV over the start. That is only an upper bound, and has no rate, since the band lies well over its true edge at this k-point. That way is lower than any hop that was found at this charge, so in r²SCAN it would probably ionise first.", "hops": [{"hop": "the vacancy moves", "saddles_on_the_way": 3, "film's_change": {"furthest_move": "O by 2.12 Å", "move_over_0.5_Å": "10 O, 4 Ga, 2 Zn and 2 In", "bonds_broken": "6 In–O, 2 Ga–O and 2 Zn–O", "bonds_made": "3 In–O, 3 Ga–O and 4 Zn–O"}, "saddle": {"its_unstable_mode_moves_most": "Ga", "moving_O's_metals": "Ga at 1.88 Å (4 O), Ga at 2.04 Å (4 O), In at 2.11 Å (5 O)", "atoms_within_3.5_Å_of_the_moving_O_xyz": "O 0.00 0.00 0.00; Ga 1.34 0.78 1.05; Ga 0.19 -1.77 0.99; In -1.22 0.97 -1.42; O 0.98 -0.56 2.30; O 2.85 0.63 0.04; O 1.65 -2.43 0.07; O -2.66 1.33 0.02; O 0.55 1.44 -2.69; Zn 1.63 -2.06 -1.74; O -0.20 -1.84 -2.65; Zn -2.98 -1.10 1.07; O 1.53 2.43 1.84; In 2.50 1.45 -1.86; O -2.52 -0.48 -2.31", "imaginary_wavenumber_cm⁻¹": 125}, "end": {"trapped_electrons": {"of_the_highest_filled_level": "In with 4 O has 26% (and gains 0.81 e), In with 5 O has 8% (and gains 0.23 e)", "closest_of_those_metals": "In–In at 3.00 Å, against 3.25 in the perfect film"}, "metals_about_the_emptied_site": "In3Ga"}, "end_over_the_start_eV": {"r²SCAN": 0.87, "HSE06": 0.74, "DD-PBE0": 0.73, "HISS": 0.66, "HSE06, relaxed": 0.76}, "barrier_eV": {"r²SCAN": 1.78, "HSE06": 1.92, "DD-PBE0": 2.06, "HISS": 2.28, "HSE06, relaxed": 1.95}, "barrier's_range_across_methods": {"eV": 0.5, "percent_of_their_mean": 25}, "zero-point_change_eV": -0.02, "rates": {"100 °C": {"prefactor_THz": 110.0, "log10_of_the_rate_per_second": {"DD-PBE0": -13.8}}, "250 °C": {"prefactor_THz": 110.0, "log10_of_the_rate_per_second": {"DD-PBE0": -5.8}}, "400 °C": {"prefactor_THz": 110.0, "log10_of_the_rate_per_second": {"DD-PBE0": -1.4}}}, "notes": ["At the saddle, in r²SCAN, HSE06, HISS and relaxed HSE06, the highest filled level lies over the conduction edge or within 0.3 eV of it, so in a larger cell the band may take its electrons.", "At the saddle, the program warns of gap_may_close in HISS and relaxed HSE06."]}, {"hop": "the vacancy moves", "saddles_on_the_way": 3, "film's_change": {"furthest_move": "O by 2.55 Å", "move_over_0.5_Å": "6 O, 1 In, 2 Ga and 1 Zn", "bonds_broken": "3 In–O, 3 Ga–O and 1 Zn–O", "bonds_made": "3 In–O, 3 Ga–O and 2 Zn–O"}, "saddle": {"its_unstable_mode_moves_most": "O", "moving_O's_metals": "Ga at 1.81 Å (3 O), In at 2.08 Å (5 O)", "atoms_within_3.5_Å_of_the_moving_O_xyz": "O 0.00 0.00 0.00; Ga 0.79 1.63 0.01; In -1.23 -1.18 1.19; Ga -1.15 1.11 -1.92; O -1.93 0.54 1.98; O 2.51 1.20 -0.58; O -0.21 -2.91 0.72; O -0.66 -0.36 -2.94; O 1.69 -2.09 -1.56; O -2.81 0.41 -1.34; O 2.40 -1.67 1.21; Ga 1.49 -2.79 0.10; Zn -0.13 -2.13 -2.44; Zn -1.92 2.85 0.12", "imaginary_wavenumber_cm⁻¹": 148}, "end": {"trapped_electrons": {"of_the_highest_filled_level": "Ga with 3 O has 24% (and gains 0.74 e), In with 5 O has 14% (and gains 0.35 e)", "closest_of_those_metals": "Ga–In at 2.81 Å, against 4.04 in the perfect film"}, "metals_about_the_emptied_site": "InGa2"}, "end_over_the_start_eV": {"r²SCAN": 0.48, "HSE06": 0.36, "DD-PBE0": 0.33, "HISS": 0.25}, "barrier_eV": {"r²SCAN": 1.97, "HSE06": 1.95, "DD-PBE0": 1.97, "HISS": 2.03, "HSE06, relaxed": 1.96}, "barrier's_range_across_methods": {"eV": 0.08, "percent_of_their_mean": 4}, "zero-point_change_eV": 0.01, "rates": {"100 °C": {"prefactor_THz": 7.5, "log10_of_the_rate_per_second": {"r²SCAN": -13.7, "HSE06": -13.5, "DD-PBE0": -13.8, "HISS": -14.6, "HSE06, relaxed": -13.7}, "range_in_decades": 1.1}, "250 °C": {"prefactor_THz": 9.0, "log10_of_the_rate_per_second": {"r²SCAN": -6.0, "HSE06": -5.9, "DD-PBE0": -6.1, "HISS": -6.6, "HSE06, relaxed": -6.0}, "range_in_decades": 0.8}, "400 °C": {"prefactor_THz": 9.7, "log10_of_the_rate_per_second": {"r²SCAN": -1.8, "HSE06": -1.6, "DD-PBE0": -1.8, "HISS": -2.2, "HSE06, relaxed": -1.7}, "range_in_decades": 0.6}}, "notes": ["At the end, relaxing in HSE06 led to another structure, with a move of 0.5 Å, so that has no value."]}]}], "note_on_the_runs": "A run of rough relaxations has up to four, with the time of all and the steps of the longest.", "run_times": ["rough r²SCAN relaxations of a search, in our DFT code, 7 runs (173 atoms): 84 to 1,201 s each on 4 vCPUs (AMD EPYC, Intel Xeon).", "rough r²SCAN bands, with their saddles and descents, in our DFT code, 46 runs (173 atoms): 174 to 7,023 s each on 4 vCPUs (AMD EPYC, Intel Xeon).", "r²SCAN saddle search and single point, in our DFT code, 6 runs (173 atoms): 271 to 504 s each on 8 vCPUs (AMD EPYC, Intel Xeon).", "single points in HSE06, DD-PBE0, HISS, with the search for lower states, in our DFT code, 10 runs (173 atoms): 41 to 261 s each on one H100.", "HSE06 saddle search and single point, in our DFT code, 5 runs (173 atoms): 34 to 47 s each on one H100.", "r²SCAN relaxation and single point, in our DFT code, 5 runs (173 atoms): 183 to 691 s each on 8 vCPUs (AMD EPYC, Intel Xeon).", "HSE06 relaxation and single point, in our DFT code, 5 runs (173 atoms): 24 to 31 s each on one H100.", "the whole cell's rough r²SCAN force constants, by finite differences, in our DFT code, 8 runs (173 atoms): 188 to 235 s each on one H100.", "single points in r²SCAN, HSE06, DD-PBE0, HISS, with the search for lower states, in our DFT code, 2 runs (173 atoms): 46 to 50 s each on one H100."]}